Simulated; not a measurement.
{"series": "Local modes of F_O–H_i in zircon, ZrSiO₄, by charge", "what_changes": "the charge", "about": "These values are gathered from the members' own records, and the series may have further members that aren't given here. A pair of members is compared in the methods that have both. The methods disagree on it if two put it in opposite orders, each by more than any stated margin, and it's otherwise too close to tell if one is within that margin. Signs are counted likewise. A percentage is null where the mean size is within the margin. Agreement between methods doesn't show that they're right.", "quantities": [{"quantity": "the harmonic wavenumber of the highest local vibrational mode of the defect's light atoms and their neighbours, in cm⁻¹", "methods_and_checks": ["Plane-wave PAW DFT in VASP, by finite displacements, in cells of 64 to 224 sites. Each method relaxes the defect itself, on one fixed lattice. A mode counts as local only outside the host's phonon bands, so a defect with none may still vibrate faster than one whose mode lies in a gap between them. Another method's value is for the mode that is highest in r²SCAN, though it may not be that method's own highest. It's r²SCAN's value times their ratio, which may be from a smaller cell or fewer k-points. A small v is a vacancy. For modes of H, r²SCAN passed a check against 43 measured lines, mostly stretches, in Si, Ge, III–V and II–VI compounds and oxides. Taking the anharmonic fundamental where one is given, it was 3.3% off on average and 12% at worst, and its changes between defects in one host were 15% off, with the right sign in all 61 that were over 3%. Ten of those stretches have only a harmonic value, which was 5% too high on average. With the same anharmonic shifts, HSE06 was about 4% off (mostly too high), PBEsol 6% (mostly too low) and RPBE 3%."], "members": [{"member": "-1", "note": "In r²SCAN it lies 107% above the host's phonon bands. The light atom with the largest share is H (97%), which is nearest to Si at 1.46 Å. A small gap between its levels may soften it.", "r²SCAN": 2279.0, "HSE06": 2313.0, "PBEsol": 2135.0, "RPBE": 2224.0}, {"member": "0", "note": "In r²SCAN it lies 113% above the host's phonon bands. The light atom with the largest share is H (97%), which is nearest to Si at 1.45 Å.", "r²SCAN": 2345.0, "HSE06": 2378.0, "PBEsol": 2203.0, "RPBE": 2283.0}], "agreement": {"margin": 10.0, "all methods": {"on_each_member's_sign": {"agree": 2, "disagree": 0}, "on_each_pair's_order": {"agree": 1, "disagree": 0}}, "HSE06 against r²SCAN": {"on_each_member's_sign": {"agree": 2, "disagree": 0}, "on_each_pair's_order": {"agree": 1, "disagree": 0}, "mean_difference": 33.5, "mean_absolute_difference_as_percent_of_the_mean_size": 1.4, "mean_absolute_difference_in_changes_between_members_as_percent_of_their_mean_size": 1.5}, "PBEsol against r²SCAN": {"on_each_member's_sign": {"agree": 2, "disagree": 0}, "on_each_pair's_order": {"agree": 1, "disagree": 0}, "mean_difference": -143.0, "mean_absolute_difference_as_percent_of_the_mean_size": 6.2, "mean_absolute_difference_in_changes_between_members_as_percent_of_their_mean_size": 3.0}, "RPBE against r²SCAN": {"on_each_member's_sign": {"agree": 2, "disagree": 0}, "on_each_pair's_order": {"agree": 1, "disagree": 0}, "mean_difference": -58.5, "mean_absolute_difference_as_percent_of_the_mean_size": 2.5, "mean_absolute_difference_in_changes_between_members_as_percent_of_their_mean_size": 10.6}}}]}